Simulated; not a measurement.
{"property": "nucleation of a metal on a surface: a small cluster, flat against heaped", "metal": "W", "atoms": 2, "substrate": "α-cristobalite SiO₂(101) with 4.9 Cl per nm²", "series": ["W clusters on α-cristobalite SiO₂(101) with 4.9 Cl per nm², by the number of atoms", "Clusters of 2 atoms on α-cristobalite SiO₂(101) with 4.9 Cl per nm², by the metal", "Clusters of 2 W atoms, by the substrate"], "slab": "The slab was cut from the bulk crystal, with two sheets of tetrahedra. Its lowest layers are held at the bulk's places, and their cut bonds are capped with H. Its top was annealed with the learned potential PET-MAD-S 1.6, and r²SCAN+rVV10 then chose among several forms. Its cell has 104 atoms.", "method": "Plane-wave PAW DFT, with a dipole correction, a 2×2 k-mesh and 0.03 eV of Gaussian smearing, from which the energies are extrapolated to none. r²SCAN+rVV10 (cutoff 570 eV) chose the structures. PBEsol (510 eV) and rev-vdW-DF2 (510 eV) relaxed those again wherever they give a value, with no wider search. All are on r²SCAN+rVV10's lattice. HSE06+D3(BJ) (510 eV) gives single points on r²SCAN+rVV10's structures. In the DFT code each final energy had a search for lower electronic states with collinear spins, which doesn't try every magnetic order. There is no spin–orbit, zero-point or thermal term, and no vibrations were calculated. The free atom is in each method's lowest state, which needn't be the real atom's.", "search": "The learned potentials PET-MAD-S v1.6.0 and PET-OMat-S v1.0.0 (with D3) and a third one relaxed 350 random, grown and altered starts, and any that split or came within 4.3 Å of its periodic image was dropped. r²SCAN+rVV10 at 450 eV on a 1×1 k-mesh shifted off Γ began to relax 20 of their low structures, and went on with 9, of which 5 had the full settings. A potential also chose some of the relaxations' steps, but every structure here ends on DFT's own forces (at most 0.06 eV/Å, or 0.08 in the other relaxed methods).", "definitions": "A cluster is heaped if an atom sits on top of others, or stands over 1.2 Å above one and clearly further from the slab, so an upright one counts. Any other is called flat, and can be tilted, puckered or even three-dimensional. Either may be a saddle. One under which a bond of the slab has parted counts apart, as reacted. Reactions, alloying and defects weren't searched for. But for their difference, the energies are of the lower of flat and heaped, and a positive binding is a gain.", "known_errors": "This method missed our own marks against measurements. In r²SCAN+rVV10, dimers' binding on metals had a median error of 47% (0.09 eV; always guessing the measured median gives 34%), too strong in 6 of 14, with the right sign in 10 of 11 changes over 0.1 eV. Lone atoms' binding, nearly all on metals, had a median error of 26% (0.53 eV; always guessing the measured median gives 15%), too strong in 21 of 26, with the right sign in 48 of 62 changes over 0.1 eV. Whether the flat cluster of six is the lower gave the observed wetting in 50 of 59 pairs, and wrongly said 'wets' in 9 and 'does not wet' in 0, while guessing that metals alone are wetted gets 50. No nitride, silica or passivated face was among these. A search of twice the effort from another seed, on 25 random pairs of this sort, ended over 0.1 eV lower for 8 of 129 structures and as much higher for 1 (by at most 1.2 eV, or 11% of that one's binding against free atoms). It found 6 forms that the first hadn't, and missed 3. With a denser mesh (and a metal one layer thicker) or a wider sheet, the binding per atom of 12 clusters of four against free atoms moved by at most 0.09 eV (2%). Heaped less flat moved by at most 0.11 eV (10% of its mean size), but for one case whose new search missed the lowest heap, by 2.0 eV.", "doubts": ["Some of these results are doubtful; see the notes after them."], "energies_eV": {"heaped less flat, for the whole cluster (positive if flat is lower)": {"r²SCAN+rVV10": 0.11, "rev-vdW-DF2": 0.06, "HSE06+D3(BJ)": 0.14}, "binding per atom, against lone adatoms": {"r²SCAN+rVV10": 1.89, "rev-vdW-DF2": 2.59, "HSE06+D3(BJ)": 1.67}, "binding of the last atom, against a lone adatom": {"r²SCAN+rVV10": 3.78, "rev-vdW-DF2": 5.18, "HSE06+D3(BJ)": 3.35}, "energy per atom over the bulk metal": {"r²SCAN+rVV10": 6.13, "rev-vdW-DF2": 5.83}, "binding per atom, against free atoms": {"r²SCAN+rVV10": 2.23, "rev-vdW-DF2": 2.9, "HSE06+D3(BJ)": 2.13}}, "agreement_on_the_sign": {"heaped less flat, for the whole cluster (positive if flat is lower)": "all 3 methods agree", "binding per atom, against lone adatoms": "all 3 methods agree"}, "changes_of_form": ["In PBEsol the flat cluster reacted with the surface."], "reacted_over_the_lowest_intact_in_r²SCAN+rVV10_eV": -2.43, "structures_in_r²SCAN+rVV10": {"surface_cell_ang": [[12.86, 0.0], [-2.05, 12.69]], "flat": {"shape": "a line", "raised_atoms": 0, "distances_between_neighbours_ang": [2.11], "each_atom's_nearest_in_the_slab_ang": ["Cl 2.92, Cl 3.12", "Cl 2.91"], "heights_over_the_clean_slab's_highest_atom_but_H_ang": [0.87, 1.38], "largest_move_of_a_slab_atom_but_H_ang": 0.17, "bader_charge_e": 0.1, "atoms'_Hirshfeld_moments_muB": [-2.3, 2.4], "moment_of_the_cell_muB": 0.0, "highest_filled_and_lowest_empty_level_on_the_mesh_from_the_vacuum_eV": [-3.88, -2.24], "binding_within_the_cluster_lifted_off_and_frozen_eV": 3.79, "binding_of_that_frozen_cluster_to_the_slab_eV": 0.66, "distance_to_its_periodic_image_ang": 11.5, "atoms_from_its_middle_ang": ["W -0.74 -0.71 -0.26", "W 0.74 0.71 0.26"], "nearest_slab_atoms_ang": ["Cl 1.84 2.64 -1.63", "Cl 0.04 -3.38 -1.11", "Cl -3.69 -0.15 -1.09"]}, "heaped": {"shape": "a line", "raised_atoms": 1, "distances_between_neighbours_ang": [2.11], "each_atom's_nearest_in_the_slab_ang": ["Cl 4.15", "Cl 2.79, Cl 2.80, Cl 2.89"], "heights_over_the_clean_slab's_highest_atom_but_H_ang": [2.93, 0.87], "largest_move_of_a_slab_atom_but_H_ang": 0.08, "bader_charge_e": 0.12, "atoms'_Hirshfeld_moments_muB": [2.4, -2.1], "moment_of_the_cell_muB": 0.0, "highest_filled_and_lowest_empty_level_on_the_mesh_from_the_vacuum_eV": [-3.8, -2.32], "binding_within_the_cluster_lifted_off_and_frozen_eV": 3.79, "binding_of_that_frozen_cluster_to_the_slab_eV": 0.56, "distance_to_its_periodic_image_ang": 12.7, "atoms_from_its_middle_ang": ["W -0.13 -0.19 1.03", "W 0.13 0.19 -1.03"], "nearest_slab_atoms_ang": ["Cl 1.96 -1.48 -2.31", "Cl -1.80 1.72 -2.36", "Cl 1.94 2.29 -1.85"]}, "reacted": {"shape": "a line", "distances_between_neighbours_ang": [2.2], "each_atom's_nearest_in_the_slab_ang": ["O 2.11", "Cl 2.33, Si 2.44"], "heights_over_the_clean_slab's_highest_atom_but_H_ang": [0.21, 0.59], "slab_bonds_parted": {"Cl–Si": 1}, "largest_move_of_a_slab_atom_but_H_ang": 2.88, "bader_charge_e": 1.13, "atoms'_Hirshfeld_moments_muB": [-1.7, 1.7], "moment_of_the_cell_muB": 0.0, "highest_filled_and_lowest_empty_level_on_the_mesh_from_the_vacuum_eV": [-5.48, -4.07], "distance_to_its_periodic_image_ang": 11.3, "atoms_from_its_middle_ang": ["W 0.84 0.69 -0.19", "W -0.84 -0.69 0.19"], "nearest_slab_atoms_ang": ["O 0.48 1.12 -2.22", "Cl -1.35 -1.81 2.17", "Si -0.95 0.05 -2.14"]}}, "states_in_HSE06+D3(BJ)": {"flat": {"moment_of_the_cell_muB": 0.0, "highest_filled_and_lowest_empty_level_on_the_mesh_from_the_vacuum_eV": [-4.31, -2.04]}, "heaped": {"moment_of_the_cell_muB": 0.0, "highest_filled_and_lowest_empty_level_on_the_mesh_from_the_vacuum_eV": [-4.22, -2.08]}, "clean slab": {"band_edges_from_the_vacuum_on_a_2x2_mesh_through_Gamma_eV": [-9.26, -1.52]}, "D3's_part_of_heaped_less_flat_which_can_jump_with_coordination_eV": 0.18}, "lone_adatom": {"binding_against_the_free_atom_eV": {"r²SCAN+rVV10": 0.33, "PBEsol": 0.19, "rev-vdW-DF2": 0.31, "HSE06+D3(BJ)": 0.46}, "in_r²SCAN+rVV10": {"each_atom's_nearest_in_the_slab_ang": ["Cl 3.47"], "heights_over_the_clean_slab's_highest_atom_but_H_ang": [0.8], "largest_move_of_a_slab_atom_but_H_ang": 0.06, "bader_charge_e": 0.08, "atoms'_Hirshfeld_moments_muB": [5.6], "moment_of_the_cell_muB": 6.0, "highest_filled_and_lowest_empty_level_on_the_mesh_from_the_vacuum_eV": [-4.15, -2.1]}}, "free_atom's_unpaired_electrons": {"r²SCAN+rVV10": 6.0, "PBEsol": 6.0, "rev-vdW-DF2": 6.0, "HSE06+D3(BJ)": 6.0}, "bulk_metal_cohesive_energy_eV": {"r²SCAN+rVV10": 8.35, "PBEsol": 9.14, "rev-vdW-DF2": 8.73}, "clean_slab_in_r²SCAN+rVV10": {"band_edges_from_the_vacuum_on_a_2x2_mesh_through_Gamma_eV": [-8.56, -1.8]}, "notes_on_the_results": {"doubts": ["With 1 and 2 W a reacted structure lies lower in r²SCAN+rVV10, so the intact ones that the energies use are only metastable."]}, "run_times": ["relaxations with a learned potential, and not DFT, 6 runs (105 to 106 atoms): 1 to 16 s each on one shared H100.", "search for a cluster's structures on the learned potential PET-MAD-S v1.6.0, 2 runs (105 to 106 atoms): 401 to 435 s each on 8 vCPUs (Intel Xeon).", "search for a cluster's structures on the learned potential PET-OMat-S v1.0.0, 2 runs (105 to 106 atoms): 272 to 603 s each on 8 vCPUs (Intel Xeon).", "r²SCAN+rVV10 points of a first look at a cluster, in the DFT code, 16 runs (105 to 106 atoms): 202 to 420 s each on 8 vCPUs (AMD EPYC, AMD EPYC 9755, Intel Xeon).", "r²SCAN+rVV10 points of a first look at a cluster (first steps chosen on PET-MAD-S v1.6.0, corrected to them), in the DFT code, 6 runs (105 to 106 atoms): 313 to 890 s each on 8 vCPUs (Intel Xeon).", "r²SCAN+rVV10 points of a first look at a cluster (first steps chosen on PET-OMat-S v1.0.0, corrected to them), in the DFT code, 9 runs (105 to 106 atoms): 170 to 661 s each on 8 vCPUs (AMD EPYC, AMD EPYC 9755, Intel Xeon).", "r²SCAN+rVV10 points that relax a cluster, in the DFT code, 9 runs (105 to 106 atoms): 194 to 1,238 s each on 8 vCPUs (AMD EPYC, AMD EPYC 9755, Intel Xeon).", "r²SCAN+rVV10 points that relax a cluster (first steps chosen on PET-MAD-S v1.6.0, corrected to them), in the DFT code, 2 runs (106 atoms): 317 to 334 s each on 8 vCPUs (AMD EPYC 9755).", "r²SCAN+rVV10 points that relax a cluster, with the search for lower states (first steps chosen on PET-MAD-S v1.6.0, corrected to them), in the DFT code (106 atoms): 822 s on 16 vCPUs (AMD EPYC 9755).", "r²SCAN+rVV10 points that relax a cluster, with the search for lower states, in the DFT code, 6 runs (105 to 106 atoms): 232 to 916 s each on 16 vCPUs (AMD EPYC, Intel Xeon, Intel Xeon 6975P-C).", "PBEsol points that relax a cluster, with the search for lower states (first steps chosen on PET-MAD-S v1.6.0, corrected to them), in the DFT code (106 atoms): 1,334 s on 16 vCPUs (Intel Xeon 6975P-C).", "PBEsol points that relax a cluster, with the search for lower states, in the DFT code, 3 runs (105 to 106 atoms): 171 to 548 s each on 16 vCPUs (AMD EPYC, Intel Xeon).", "rev-vdW-DF2 points that relax a cluster, with the search for lower states (first steps chosen on PET-MAD-S v1.6.0, corrected to them), in the DFT code (106 atoms): 819 s on 16 vCPUs (Intel Xeon).", "HSE06+D3(BJ) single point of a cluster on its slab, with the search for lower states, in the DFT code, 3 runs (105 to 106 atoms): 1,774 to 2,200 s each on 32 vCPUs (AMD EPYC, Intel Xeon).", "r²SCAN+rVV10 single points of a cluster lifted off its slab, with the search for lower states, in the DFT code, 2 runs (2 atoms): 77 to 202 s each on 8 vCPUs (AMD EPYC, AMD EPYC 9755).", "rev-vdW-DF2 points that relax a cluster, with the search for lower states, in the DFT code, 2 runs (105 to 106 atoms): 170 to 553 s each on 16 vCPUs (Intel Xeon, Intel Xeon 6975P-C).", "r²SCAN+rVV10 relaxation of a clean slab (104 atoms): 277 s on 16 vCPUs (AMD EPYC).", "test of whether clusters break a slab's bonds, on the learned potential PET-MAD-S v1.6.0 (108 atoms): 216 s on 4 vCPUs (Intel Xeon).", "test of whether clusters break a slab's bonds, on the learned potential PET-OMat-S v1.0.0 (108 atoms): 195 s on 4 vCPUs (Intel Xeon).", "drawing of a cluster's random starts, 14 runs (105 to 110 atoms): 2 to 6 s each on 4 vCPUs (AMD EPYC, Intel Xeon).", "r²SCAN+rVV10 points that relax a cluster (first steps chosen on PET-OMat-S v1.0.0, corrected to them), in the DFT code (105 atoms): 422 s on 8 vCPUs (AMD EPYC 9755).", "PBEsol relaxation of a clean slab, 2 runs (104 atoms): 86 to 239 s each on 16 vCPUs (AMD EPYC 9755, Intel Xeon 6975P-C).", "rev-vdW-DF2 relaxation of a clean slab, 2 runs (104 atoms): 60 to 262 s each on 16 vCPUs (AMD EPYC, Intel Xeon 6975P-C).", "r²SCAN+rVV10 single point of a clean slab, with the search for lower states, in the DFT code (104 atoms): 263 s on 16 vCPUs (Intel Xeon 6975P-C).", "r²SCAN+rVV10 states of a free atom in the DFT code (1 atoms): 43 s on 8 vCPUs (AMD EPYC).", "r²SCAN+rVV10 relaxation of a bulk metal in the DFT code (1 atoms): 11 s on 8 vCPUs (AMD EPYC).", "r²SCAN+rVV10 single point of a clean slab, for its band edges, in the DFT code (104 atoms): 12 s on 32 vCPUs (AMD EPYC).", "PBEsol single point of a clean slab, with the search for lower states, in the DFT code (104 atoms): 112 s on 16 vCPUs (Intel Xeon).", "PBEsol states of a free atom in the DFT code (1 atoms): 14 s on 8 vCPUs (AMD EPYC).", "PBEsol relaxation of a bulk metal in the DFT code (1 atoms): 8 s on 8 vCPUs (AMD EPYC).", "rev-vdW-DF2 single point of a clean slab, with the search for lower states, in the DFT code (104 atoms): 157 s on 16 vCPUs (AMD EPYC 9755).", "rev-vdW-DF2 states of a free atom in the DFT code (1 atoms): 27 s on 8 vCPUs (AMD EPYC).", "rev-vdW-DF2 relaxation of a bulk metal in the DFT code (1 atoms): 9 s on 8 vCPUs (AMD EPYC).", "HSE06+D3(BJ) single point of a clean slab, with the search for lower states, in the DFT code (104 atoms): 1,177 s on 32 vCPUs (AMD EPYC 9755).", "HSE06+D3(BJ) states of a free atom in the DFT code (1 atoms): 36 s on 8 vCPUs (AMD EPYC).", "HSE06+D3(BJ) single point of a clean slab, for its band edges, in the DFT code (104 atoms): 167 s on 32 vCPUs (AMD EPYC 9755)."]}